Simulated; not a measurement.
{"material": "P-3m1 GeSb₄Te₇(0001) on R-3c Al₂O₃(0001)", "family": "junctions of semiconductors and insulators", "design": {"substrate": "Al2O3", "film": "GeSb4Te7", "fit": 1}, "method": "Our DFT code. r²SCAN+rVV10 with PAW at 480 eV and a dipole correction, on two stoichiometric slabs that meet at one interface, in vacuum. A metal's slab is about 12 Å thick, and another's about 18 to 22 Å, or less in the densest crystals. The learned potential PET-MAD, with D3, thins the strained film, relaxes each slab's far face, and searches the placings of a few stored endings. It moves a magnetic metal, and some other magnets, only as a whole, and those thin as a usual metal does. For up to three pairs of endings, DFT then relaxes up to 6 Å on each side of the interface, with the rest of the film rigid, and the same atoms of each slab alone. The values are those of the pair with the highest work of separation less the cost of its two cuts, which is the potential's less what the bare slabs gain in DFT. Band edges are the unstrained bulk crystals' in HSE06, plus spin–orbit shifts from r²SCAN in VASP where an element is as heavy as Cu (in a magnet, only with Se, Br, Te or I). They are lined up by the atoms' potentials in each slab's middle, and followed to the interface along any field there. Where a metal's carriers enter r²SCAN's own bands, they are read just behind the relaxed atoms. The crystals were relaxed once beforehand in VASP's r²SCAN+rVV10, and PET-MAD ranked their faces.", "check_against_measurements": {"summary": "The valence offsets were compared with published measurements on 103 pairs, whatever face was measured, and the conduction offsets on 40, many of them derived from measured gaps. They were 0.91 and 0.93 eV off (root mean square). Half of the valence offsets were within 0.38 eV, but 19 missed by over 1 eV, and the worst by 3.9 eV. Sorted afterwards, those with a face that is said to be made neutral by a partly filled plane, or with a warning of a field, did no better than predicting no change, and those with a gap of over 6 eV were about 1.2 eV off. The work and the dipole are unchecked. About a fifth of the library was added after this comparison: most of its magnets, ordered alloys and semimetals, every crystal of over 24 atoms, and those with Pr, Nd or a noble gas.", "properties": {"valence offset": {"bar": "missed, with a mean error in a change of 0.92 eV, against a bar of 0.35 and 1.76 for predicting no change", "least_change_taken_as_resolved": "0.95 eV"}, "conduction offset": {"bar": "missed, with a mean error in a change of 0.70 eV, against a bar of 0.35 and 1.42 for predicting no change", "least_change_taken_as_resolved": "0.95 eV"}}}, "known_limit": "Our DFT code often warns that a k-mesh, which is shifted off Γ, lacks the crystal's symmetry. For 107 bulk crystals with that warning, the HSE06 gaps were within 0.1 eV of VASP's. Its effect on the slabs is untested.", "no_result": "The band edges of bulk GeSb₄Te₇ couldn't be calculated, so no DFT was run on the interface. The electrons did not reach self-consistency.", "run_times": ["structure search with the learned potential PET-MAD and D3 (168 atoms): 367 s on 16 vCPUs (AMD EPYC).", "r²SCAN+rVV10 potentials and edges of a bulk crystal in our DFT code, 2 runs (10 to 12 atoms): 8 to 17 s each on 16 vCPUs (AMD EPYC).", "HSE06 band edges of a bulk crystal in our DFT code, 2 runs (10 to 12 atoms): 20 to 36 s each on 16 vCPUs (AMD EPYC, Intel Xeon).", "a step, with no result: 393 s on 16 vCPUs (AMD EPYC)."]}